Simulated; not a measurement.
{"property": "nucleation of a metal on a surface: a small cluster, flat against heaped", "metal": "Mg", "atoms": 2, "substrate": "Ag(111)", "series": ["Mg clusters on Ag(111), by the number of atoms", "Clusters of 2 atoms on Ag(111), by the metal", "Clusters of 2 Mg atoms, by the substrate"], "slab": "The slab was cut from the bulk crystal, and its lowest 32 atoms are held. Its cell has 64 atoms.", "method": "Plane-wave PAW DFT, with a dipole correction, a 3×3 k-mesh and 0.15 eV of Gaussian smearing, from which the energies are extrapolated to none. r²SCAN+rVV10 (cutoff 450 eV) chose the structures. RPBE (420 eV) and PBEsol (420 eV) relaxed those again wherever they give a value, with no wider search. Each of these has its own lattice constant. In the DFT code each final energy had a search for lower electronic states with collinear spins, which doesn't try every magnetic order. There is no spin–orbit, zero-point or thermal term, and no vibrations were calculated. The free atom is in each method's lowest state, which needn't be the real atom's.", "search": "The learned potentials PET-MAD-S v1.6.0 and PET-OMat-S v1.0.0 (with D3) relaxed 200 random, grown and altered starts, and any that split or came within 4.3 Å of its periodic image was dropped. r²SCAN+rVV10 at 450 eV on a 2×2 k-mesh shifted off Γ began to relax 4 of their low structures, and went on with 4, of which 2 had the full settings. A potential also chose some of the relaxations' steps, but every structure here ends on DFT's own forces (at most 0.06 eV/Å, or 0.08 in the other relaxed methods).", "definitions": "A cluster is heaped if an atom sits on top of others, or stands over 1.2 Å above one and clearly further from the slab, so an upright one counts. Any other is called flat, and can be tilted, puckered or even three-dimensional. Either may be a saddle. One under which a bond of the slab has parted counts apart, as reacted. Reactions, alloying and defects weren't searched for. But for their difference, the energies are of the lower of flat and heaped, and a positive binding is a gain.", "known_errors": "This method missed our own marks against measurements. In r²SCAN+rVV10, dimers' binding on metals had a median error of 47% (0.09 eV; always guessing the measured median gives 34%), too strong in 6 of 14, with the right sign in 10 of 11 changes over 0.1 eV. Lone atoms' binding, nearly all on metals, had a median error of 26% (0.53 eV; always guessing the measured median gives 15%), too strong in 21 of 26, with the right sign in 48 of 62 changes over 0.1 eV. Whether the flat cluster of six is the lower gave the observed wetting in 50 of 59 pairs, and wrongly said 'wets' in 9 and 'does not wet' in 0, while guessing that metals alone are wetted gets 50. No nitride, silica or passivated face was among these. A search of twice the effort from another seed, on 25 random pairs of this sort, ended over 0.1 eV lower for 8 of 129 structures and as much higher for 1 (by at most 1.2 eV, or 11% of that one's binding against free atoms). It found 6 forms that the first hadn't, and missed 3. With a denser mesh (and a metal one layer thicker) or a wider sheet, the binding per atom of 12 clusters of four against free atoms moved by at most 0.09 eV (2%). Heaped less flat moved by at most 0.11 eV (10% of its mean size), but for one case whose new search missed the lowest heap, by 2.0 eV.", "energies_eV": {"binding per atom, against lone adatoms": {"r²SCAN+rVV10": 0.04, "RPBE": 0.07, "PBEsol": -0.03}, "binding of the last atom, against a lone adatom": {"r²SCAN+rVV10": 0.08, "RPBE": 0.13, "PBEsol": -0.06}, "energy per atom over the bulk metal": {"r²SCAN+rVV10": 0.24, "RPBE": 0.37, "PBEsol": 0.12}, "binding per atom, against free atoms": {"r²SCAN+rVV10": 1.57, "RPBE": 0.96, "PBEsol": 1.59}}, "agreement_on_the_sign": {"binding per atom, against lone adatoms": "too close to tell, as a value is within 0.04 eV of zero"}, "forms_not_found": {"heaped": "The potentials' search gave no heaped structure, so DFT tried none."}, "structures_in_r²SCAN+rVV10": {"surface_cell_ang": [[11.53, 0.0], [5.77, 9.99]], "flat": {"shape": "a line", "raised_atoms": 0, "distances_between_neighbours_ang": [3.2], "each_atom's_nearest_in_the_slab_ang": ["Ag 2.70, Ag 2.75, Ag 2.75", "Ag 2.71, Ag 2.75, Ag 2.75"], "heights_over_the_clean_slab's_highest_atom_but_H_ang": [2.15, 2.15], "largest_move_of_a_slab_atom_but_H_ang": 0.04, "bader_charge_e": 1.87, "atoms'_Hirshfeld_moments_muB": [0.0, 0.0], "moment_of_the_cell_muB": 0.0, "work_function_eV": 3.72, "binding_within_the_cluster_lifted_off_and_frozen_eV": 0.1, "binding_of_that_frozen_cluster_to_the_slab_eV": 3.04, "distance_to_its_periodic_image_ang": 8.9, "atoms_from_its_middle_ang": ["Mg -1.39 -0.80 0.00", "Mg 1.39 0.80 0.00"], "nearest_slab_atoms_ang": ["Ag 0.00 -0.01 -2.18", "Ag 1.45 2.52 -2.15", "Ag 2.91 0.00 -2.15", "Ag -2.92 -0.01 -2.14", "Ag -1.47 -2.53 -2.14"]}}, "lone_adatom": {"binding_against_the_free_atom_eV": {"r²SCAN+rVV10": 1.53, "RPBE": 0.89, "PBEsol": 1.62}, "in_r²SCAN+rVV10": {"each_atom's_nearest_in_the_slab_ang": ["Ag 2.71, Ag 2.71, Ag 2.71"], "heights_over_the_clean_slab's_highest_atom_but_H_ang": [2.08], "largest_move_of_a_slab_atom_but_H_ang": 0.04, "bader_charge_e": 0.98, "atoms'_Hirshfeld_moments_muB": [0.0], "moment_of_the_cell_muB": 0.0, "work_function_eV": 3.85}}, "free_atom's_unpaired_electrons": {"r²SCAN+rVV10": 0.0, "RPBE": 0.0, "PBEsol": 0.0}, "bulk_metal_cohesive_energy_eV": {"r²SCAN+rVV10": 1.82, "RPBE": 1.33, "PBEsol": 1.72}, "clean_slab_in_r²SCAN+rVV10": {"work_function_eV": 4.53}, "run_times": ["search for a cluster's structures on the learned potential PET-MAD-S v1.6.0, 2 runs (65 to 66 atoms): 82 to 333 s each on 8 vCPUs (AMD EPYC, Intel Xeon).", "search for a cluster's structures on the learned potential PET-OMat-S v1.0.0, 2 runs (65 to 66 atoms): 59 to 134 s each on 8 vCPUs (AMD EPYC, Intel Xeon).", "r²SCAN+rVV10 points of a first look at a cluster (first steps chosen on PET-MAD-S v1.6.0, corrected to them), in the DFT code, 5 runs (65 to 66 atoms): 17 to 22 s each on one H100.", "r²SCAN+rVV10 points of a first look at a cluster (first steps chosen on PET-OMat-S v1.0.0, corrected to them), in the DFT code, 2 runs (65 to 66 atoms): 16 s each on one H100.", "r²SCAN+rVV10 points that relax a cluster, with the search for lower states (first steps chosen on PET-MAD-S v1.6.0, corrected to them), in the DFT code, 3 runs (65 to 66 atoms): 37 to 43 s each on one H100.", "RPBE points that relax a cluster, with the search for lower states (first steps chosen on PET-MAD-S v1.6.0, corrected to them), in the DFT code, 2 runs (65 to 66 atoms): 24 to 38 s each on one H100.", "PBEsol points that relax a cluster, with the search for lower states (first steps chosen on PET-MAD-S v1.6.0, corrected to them), in the DFT code, 2 runs (65 to 66 atoms): 24 to 27 s each on one H100.", "r²SCAN+rVV10 single points of a cluster lifted off its slab, with the search for lower states, in the DFT code (2 atoms): 9 s on one H100.", "r²SCAN+rVV10 relaxation of a bulk metal in the DFT code, 2 runs (1 to 2 atoms): 8 to 15 s each on 8 vCPUs (AMD EPYC).", "r²SCAN+rVV10 relaxation of a clean slab (64 atoms): 332 s on 16 vCPUs (AMD EPYC).", "test of whether clusters break a slab's bonds, on the learned potential PET-MAD-S v1.6.0 (68 atoms): 188 s on 4 vCPUs (AMD EPYC).", "test of whether clusters break a slab's bonds, on the learned potential PET-OMat-S v1.0.0 (68 atoms): 42 s on 4 vCPUs (Intel Xeon).", "r²SCAN+rVV10 points that relax a cluster, with the search for lower states (first steps chosen on PET-OMat-S v1.0.0, corrected to them), in the DFT code (65 atoms): 36 s on one H100.", "RPBE relaxation of a bulk metal in the DFT code, 2 runs (1 to 2 atoms): 7 to 8 s each on 8 vCPUs (AMD EPYC).", "RPBE relaxation of a clean slab, 2 runs (64 atoms): 20 to 197 s each on 16 vCPUs (AMD EPYC).", "PBEsol relaxation of a bulk metal in the DFT code, 2 runs (1 to 2 atoms): 7 to 8 s each on 8 vCPUs (AMD EPYC).", "PBEsol relaxation of a clean slab, 2 runs (64 atoms): 19 to 202 s each on 16 vCPUs (AMD EPYC).", "r²SCAN+rVV10 single point of a clean slab, with the search for lower states, in the DFT code (64 atoms): 331 s on 16 vCPUs (AMD EPYC).", "r²SCAN+rVV10 states of a free atom in the DFT code (1 atoms): 36 s on 8 vCPUs (AMD EPYC).", "RPBE single point of a clean slab, with the search for lower states, in the DFT code (64 atoms): 211 s on 16 vCPUs (AMD EPYC).", "RPBE states of a free atom in the DFT code (1 atoms): 7 s on 8 vCPUs (AMD EPYC).", "PBEsol single point of a clean slab, with the search for lower states, in the DFT code (64 atoms): 175 s on 16 vCPUs (AMD EPYC).", "PBEsol states of a free atom in the DFT code (1 atoms): 6 s on 8 vCPUs (AMD EPYC)."]}